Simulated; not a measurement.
{"formula": "MgRh6Ir", "space_group": "Fm-3m", "property": "orbital make-up of the electronic states", "method": {"name": "r²SCAN, with Löwdin's projections of the states", "program": "our DFT code", "known_error": "In our tests on 61 crystals, our DFT code and VASP agreed within 0.05 eV on a centre and 1 point on a share nine times in ten, but another choice of orbitals often changes a share by 10 to 60% of itself, and typically moves a centre by 0.1 eV, or by 0.3 for an early metal's d and 0.7 for a metal's p."}, "notes": ["Our DFT code projects the states on free atoms' orbitals, made orthogonal by Löwdin's method, and our own script averages over energy, so counts and shares are approximate.", "A shell's centre is the mean energy of the middle 80% of its filled states, over all its element's atoms, and its marks are the means around their 10% and 90% points. Its count includes its share of the bonds, so a formally empty shell has one too.", "Energies are from the Fermi level, and states are counted down to −12 eV. A shell may have gaps between its marks, so its centre is a mean and needn't be a level. Weight in a distant band can pull a mark far out, and the centre too.", "Densities of states are of both spins, and are converged to about 5%, except beside narrow peaks and in dips. Those at the Fermi level are averaged over about 0.1 eV, so beside a steep edge they take in its tail.", "The rest of the states lies in shells that aren't named, such as most elements' outer s, or in no orbital, as between the atoms. Most metals' empty p shells aren't projected on, so their neighbours' counts and shares take in part of that weight.", "These states are calculated without spin–orbit coupling, which would split Ir 5d."], "structure": {"cell": {"a": 7.633}, "sites": [["Mg", "4a", 0, 0, 0], ["Rh", "24d", 0, 0.25, 0.25], ["Ir", "4b", 0.5, 0.5, 0.5]], "relaxed_in": "r²SCAN", "starting_structure": "a guess, made by putting other elements into another crystal's structure, and relaxing or resizing it with learned potentials"}, "values": {"filled_shells": {"Rh 4d": {"electrons_per_atom": 8.3, "centre_eV": -2.84, "lower_mark_eV": -5.2, "upper_mark_eV": -0.7}, "Ir 5d": {"electrons_per_atom": 7.8, "centre_eV": -3.51, "lower_mark_eV": -5.7, "upper_mark_eV": -0.8}}, "states_at_the_fermi_level_per_eV_per_atom": 0.94, "mean_states_per_eV_per_atom_in_ranges_from_the_fermi_level": {"−1.5 to 0 eV": 1.34, "−0.3 to 0 eV": 0.98, "0 to 0.3 eV": 0.84, "0 to 1.5 eV": 0.83}, "shares_at_the_fermi_level_percent": {"Rh 4d": 77, "Ir 5d": 15, "the rest": 8}, "states_at_the_fermi_level_per_eV_per_atom_of_its_element": {"Rh 4d": 0.97, "Ir 5d": 1.11}}, "ground_state": {"method": "r²SCAN", "program": "our DFT code", "energy_above_hull_meV_per_atom": 0, "magnetic_order": "none"}, "notes_on_the_results": {"notes": ["Within 1.5 eV of the Fermi level the density of states, per eV and atom and averaged over about 0.1 eV, is highest (1.84) at −1.05 eV. Within 1.5 eV of the Fermi level it is lowest (0.24) at +1.45 eV."]}, "run_times": {"this_property": ["Our DFT code, r²SCAN single point with density of states (8 atoms, 8×8×8 k-mesh, 15×15×15 k-mesh for the density of states): 25 s on 4 vCPUs (AMD EPYC)."]}}